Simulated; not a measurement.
{"series": "Adsorption of HCOOH on monoclinic HfO₂(001)", "what_changes": "how the surface is ended", "about": "These values are gathered from the members' own records, and the series may have further members that aren't given here. A pair of members is compared in the methods that have both. The methods disagree on it if two put it in opposite orders, each by more than any stated margin, and it's otherwise too close to tell if one is within that margin. Signs are counted likewise. A percentage is null where the mean size is within the margin. Agreement between methods doesn't show that they're right.", "quantities": [{"quantity": "adsorption energy, in eV", "methods_and_checks": ["Plane-wave PAW DFT, with one adsorbate in a periodic slab's cell. A learned potential proposed the poses, r²SCAN+rVV10 relaxed the best, and the other functionals took its lowest structure, which they relaxed again on metals and left as it was elsewhere, so another form may be lower in them. Each value is for the lowest structure found in which the adsorbate stays whole, counted from the clean slab and the free adsorbate, and is negative for binding. A member that reacted in every start, or in effect in its lowest structure, is missing. Reactions weren't searched for and no barrier was calculated, so a member with no remark on a lower product may be only metastable too. Members can also differ in their cell, as each one's coverage shows, and unlike surfaces in their slab's thickness and in how fully they're ended."], "members": [{"member": "bare monoclinic HfO₂(001)", "note": "0.9 per nm²; O bonded to the surface's Hf at 1.99 Å, hydrogen-bonded, with 1 Hf–O bond of the slab opened; counted from a metastable form of the clean slab; the search also met a lower product of a reaction, at -3.48 eV in r²SCAN+rVV10", "r²SCAN+rVV10": -2.88, "rev-vdW-DF2": -2.4, "RPBE-D3": -1.86, "HSE06-D3": -2.88, "ωB97M-V": -2.91}, {"member": "fluorinated monoclinic HfO₂(001), with 7.6 bridging F per nm²", "note": "0.9 per nm²; O bonded to the surface's Hf at 2.20 Å, hydrogen-bonded; counted from a metastable form of the clean slab; its class is unchecked against measurements", "r²SCAN+rVV10": -1.58, "rev-vdW-DF2": -1.37, "RPBE-D3": -1.11, "HSE06-D3": -1.49, "ωB97M-V": -1.53}, {"member": "aminated monoclinic HfO₂(001), with 3.8 bridging NH₂ and 3.8 bridging OH per nm²", "note": "0.9 per nm²; O bonded to the surface's Hf at 2.38 Å, hydrogen-bonded; counted from a metastable form of the clean slab; the search also met a lower product of a reaction, at -1.85 eV in r²SCAN+rVV10; its class is unchecked against measurements", "r²SCAN+rVV10": -1.01, "rev-vdW-DF2": -0.82, "RPBE-D3": -0.67, "HSE06-D3": -0.89, "ωB97M-V": -0.94}, {"member": "hydroxylated monoclinic HfO₂(001), with 7.6 bridging OH per nm²", "note": "0.9 per nm²; O bonded to the surface's Hf at 2.32 Å, hydrogen-bonded; the search also met a lower product of a reaction, at -1.67 eV in r²SCAN+rVV10; its class is unchecked against measurements", "r²SCAN+rVV10": -1.29, "rev-vdW-DF2": -1.1, "RPBE-D3": -0.93, "HSE06-D3": -1.18, "ωB97M-V": -1.21}], "agreement": {"margin": 0.05, "all methods": {"on_each_member's_sign": {"agree": 4, "disagree": 0}, "on_each_pair's_order": {"agree": 6, "disagree": 0}}, "rev-vdW-DF2 against r²SCAN+rVV10": {"on_each_member's_sign": {"agree": 4, "disagree": 0}, "on_each_pair's_order": {"agree": 6, "disagree": 0}, "mean_difference": 0.267, "mean_absolute_difference_as_percent_of_the_mean_size": 15.8, "mean_absolute_difference_in_changes_between_members_as_percent_of_their_mean_size": 15.1}, "RPBE-D3 against r²SCAN+rVV10": {"on_each_member's_sign": {"agree": 4, "disagree": 0}, "on_each_pair's_order": {"agree": 6, "disagree": 0}, "mean_difference": 0.547, "mean_absolute_difference_as_percent_of_the_mean_size": 32.4, "mean_absolute_difference_in_changes_between_members_as_percent_of_their_mean_size": 36.4}, "HSE06-D3 against r²SCAN+rVV10": {"on_each_member's_sign": {"agree": 4, "disagree": 0}, "on_each_pair's_order": {"agree": 6, "disagree": 0}, "mean_difference": 0.08, "mean_absolute_difference_as_percent_of_the_mean_size": 4.7, "mean_absolute_difference_in_changes_between_members_as_percent_of_their_mean_size": 6.4}, "ωB97M-V against r²SCAN+rVV10": {"on_each_member's_sign": {"agree": 4, "disagree": 0}, "on_each_pair's_order": {"agree": 6, "disagree": 0}, "mean_difference": 0.0425, "mean_absolute_difference_as_percent_of_the_mean_size": 3.4, "mean_absolute_difference_in_changes_between_members_as_percent_of_their_mean_size": 5.9}}}]}